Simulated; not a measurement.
{"material": "Pnnm RuP₂(010) on I-42m NiSi₃P₄(102)", "family": "junctions of semiconductors and insulators", "design": {"substrate": "NiSi3P4", "film": "RuP2", "fit": 1}, "method": "One abrupt interface between two stoichiometric slabs in vacuum, at 0 K, with the film strained to the substrate. Indices are on the axes of each space group's standard setting. Each crystal was relaxed beforehand in r²SCAN+rVV10 in VASP. The learned potential PET-MAD ranked its faces and endings, and with D3 chose the arrangement, and but for magnetic metals and some other magnets set the film's thinning and inner displacements and each slab's far face, which DFT holds as they are. r²SCAN+rVV10 in our DFT code (PAW, 480 eV, dipole correction) relaxed up to 6 Å on each side of the interface, and the same atoms of each slab alone, for up to three pairs of endings. The values are those of the pair with the highest work of separation less the cost of its two cuts, which is the potential's less what the bare slabs gain in DFT. Band edges are those of the unstrained bulk crystals in HSE06, plus any spin–orbit shift from r²SCAN in VASP, lined up by the atoms' potentials in each slab's middle, and followed to the interface along any field there.", "check_against_measurements": {"summary": "The valence offsets were compared with published measurements on 103 pairs, whatever face was measured, and the conduction offsets on 40, many of them derived from measured gaps. They were 0.91 and 0.93 eV off (root mean square). Half of the valence offsets were within 0.38 eV, but 19 missed by over 1 eV, and the worst by 3.9 eV. Sorted afterwards, those with a face that is said to be made neutral by a partly filled plane, or with a warning of a field, did no better than predicting no change, and those with a gap of over 6 eV were about 1.2 eV off. The work and the dipole are unchecked. About a fifth of the library was added after this comparison: most of its magnets, ordered alloys and semimetals, every crystal of over 24 atoms, and those with Pr, Nd or a noble gas.", "properties": {"valence offset": {"bar": "missed, with a mean error in a change of 0.92 eV, against a bar of 0.35 and 1.76 for predicting no change", "least_change_taken_as_resolved": "0.95 eV"}, "conduction offset": {"bar": "missed, with a mean error in a change of 0.70 eV, against a bar of 0.35 and 1.42 for predicting no change", "least_change_taken_as_resolved": "0.95 eV"}}}, "known_limit": "Our DFT code often warns that a k-mesh, which is shifted off Γ, lacks the crystal's symmetry. For 107 bulk crystals with that warning, the HSE06 gaps were within 0.1 eV of VASP's. Its effect on the slabs is untested.", "warnings": ["Nothing tests how far the two crystals would react in time, or whether this interface could be grown. Other faces, endings or oxygen contents can give very different values."], "caution": "Some of these results are doubtful; see the notes after them.", "substrate": {"formula": "NiSi3P4", "space_group": "I-42m", "lattice_lengths_A": [5.155, 5.155, 10.338], "face": "(102)", "cells_in_the_ending": 1, "outer_planes_before_relaxing": "NiSi₃P₄, NiSi₃P₄ at 1.9 Å", "on_the_relaxed_bare_face": "each element's outermost atom lies at a depth of 0.0 Å for P, 1.3 Å for Si and 1.3 Å for Ni", "hse06_gap_eV": 0.91, "r2scan_rvv10_gap_without_spin_orbit_coupling_eV": 0.42, "spin_orbit_coupling_included": false, "bare_ionisation_energy_eV": 5.51, "bare_electron_affinity_eV": 4.6}, "film": {"formula": "RuP2", "space_group": "Pnnm", "lattice_lengths_A": [5.105, 5.891, 2.889], "face": "(010)", "cells_in_the_ending": 1, "outer_planes_before_relaxing": "P, Ru at 0.7 Å, P at 1.5 Å, P at 2.9 Å", "on_the_relaxed_bare_face": "each element's outermost atom lies at a depth of 0.0 Å for P and 0.9 Å for Ru", "note": "The lattice lengths are the unstrained crystal's, and the bare levels the strained film's.", "hse06_gap_eV": 1.05, "r2scan_rvv10_gap_without_spin_orbit_coupling_eV": 0.61, "spin_orbit_coupling_included": true, "bare_ionisation_energy_eV": 6.24, "bare_electron_affinity_eV": 5.19}, "fit": "5 cells of RuP₂(010) on 1 of NiSi₃P₄(102), with [100] along [010], in 75.3 Å² and 224 atoms; the film is strained by +1.1% and +1.0% in the plane and −0.2% along its normal", "values": {"valence_offset_eV": -0.73, "conduction_offset_eV": -0.6, "work_of_separation_J_per_m2": 2.37, "shortest_distance_across_A": 2.22, "interface_dipole_eV": -0.01, "alignment": "staggered (type II), with the lower conduction edge in RuP₂ and the higher valence edge in NiSi₃P₄"}, "standard_errors": {"valence_offset_eV": 0.2, "conduction_offset_eV": 0.2, "interface_dipole_eV": 0.2}, "definitions": {"valence_offset_eV": "The film's valence edge less the substrate's.", "conduction_offset_eV": "The film's conduction edge less the substrate's.", "work_of_separation_J_per_m2": "The energy to part the interface into two relaxed slabs, with the film still strained.", "shortest_distance_across_A": "The shortest distance between an atom of the substrate and one of the film.", "interface_dipole_eV": "How far joining raises the film's levels against the substrate's, from where a common vacuum level puts them.", "standard_errors": "Rough allowances for tied endings, a field in a slab, charge in r²SCAN's bands or a semimetal's gap on the k-mesh. They aren't statistical, and leave out the method's own error."}, "search": ["the learned potential PET-MAD, with D3's dispersion, relaxed 32 placings, and has a work of separation of 2.52 J/m² for this one", "NiSi₃P₄ ends, before relaxing and in one cell of its face, in NiSi₃P₄, NiSi₃P₄ at 1.9 Å", "RuP₂ ends, before relaxing and in one cell of its face, in P, Ru at 0.7 Å, P at 1.5 Å, P at 2.9 Å"], "other_endings": [], "bonding": "shortest distance across 2.22 Å (P–Ni, the film's atom first); contacts within 1.17 times their covalent radii and 0.7 Å of both atoms' shortest: P–Ni 2.7 per nm² at 2.22 Å, P–Si 4.0 per nm² at 2.25–2.26 Å, Ru–P 5.3 per nm² at 2.44–2.58 Å", "structure": {"cell_A": [[5.155, 0.0, 0.0], [0.0, 14.6, 0.0], [0.0, 0.0, 60.48]], "symbols": "P P Ni Si Si Si P P P P Ni Si Si Si P P P P Ni Si Si Si P P P P Ni Si Si Si P P P P Ni Si Si Si P P P P Ni Si Si Si P P P P Ni Si Si Si P P P P Ni Si Si Si P P P P Ni Si Si Si P P P P Ni Si Si Si P P P P Ni Si Si Si P P P P Ni Si Si Si P P P P Ni Si Si Si P P P Ru P P Ru P P Ru P P Ru P P Ru P P Ru P P Ru P P Ru P P Ru P P Ru P P Ru P P Ru P P Ru P P Ru P P Ru P P Ru P P Ru P P Ru P P Ru P P Ru P P Ru P P Ru P P Ru P P Ru P P Ru P P Ru P P Ru P P Ru P P Ru P P Ru P P Ru P P Ru P P Ru P P Ru P P Ru P P Ru P P Ru P P Ru P P Ru P P Ru P", "substrate_atoms": 104, "positions_from_the_learned_potential_A": [[1.27, 12.86, 7.9], [1.35, 5.44, 7.73], [0.56, 7.34, 8.45], [0.57, 0.31, 8.53], [0.4, 11.06, 9.0], [0.59, 3.49, 8.45], [1.14, 9.34, 7.82], [1.19, 1.85, 7.14], [3.93, 7.31, 9.6], [3.77, 0.26, 9.66], [2.15, 1.86, 9.45], [2.4, 9.0, 9.58], [2.52, 5.51, 9.57], [2.58, 12.91, 9.69], [3.75, 3.54, 9.63], [3.58, 10.94, 9.91], [1.27, 1.91, 11.47], [1.24, 9.18, 11.52], [0.06, 11.02, 11.37], [5.08, 3.7, 11.47], [5.07, 0.11, 11.51], [0.01, 7.29, 11.5], [1.22, 12.85, 11.53], [1.34, 5.46, 11.57], [3.91, 11.01, 13.25], [3.82, 3.77, 13.31], [2.58, 5.52, 13.33], [2.58, 12.82, 13.33], [2.58, 9.17, 13.33], [2.58, 1.87, 13.33], [3.82, 7.27, 13.34], [3.91, 0.03, 13.41], [1.33, 5.53, 15.08], [1.25, 12.89, 15.14], [0.0, 0.04, 15.15], [5.15, 7.34, 15.15], [5.15, 3.69, 15.15], [5.15, 10.99, 15.15], [1.25, 1.79, 15.17], [1.33, 9.15, 15.23], [3.91, 0.05, 16.9], [3.82, 7.41, 16.96], [2.58, 9.16, 16.98], [2.58, 1.86, 16.98], [2.58, 12.81, 16.98], [2.58, 5.51, 16.98], [3.82, 10.91, 16.99], [3.91, 3.67, 17.06], [1.33, 9.17, 18.73], [1.25, 1.93, 18.79], [0.0, 3.68, 18.8], [0.0, 10.98, 18.8], [0.0, 7.33, 18.8], [0.0, 0.03, 18.8], [1.25, 5.43, 18.82], [1.33, 12.79, 18.88], [3.91, 3.69, 20.55], [3.82, 11.05, 20.61], [2.58, 12.8, 20.63], [2.58, 5.5, 20.63], [2.58, 1.85, 20.63], [2.58, 9.15, 20.63], [3.82, 14.55, 20.64], [3.91, 7.31, 20.71], [1.33, 12.81, 22.38], [1.25, 5.57, 22.44], [0.0, 7.32, 22.45], [5.15, 0.02, 22.45], [5.15, 10.97, 22.45], [0.0, 3.67, 22.45], [1.25, 9.07, 22.47], [1.33, 1.83, 22.53], [3.91, 7.33, 24.2], [3.82, 0.09, 24.26], [2.58, 1.84, 24.28], [2.58, 9.14, 24.28], [2.58, 5.49, 24.28], [2.58, 12.79, 24.28], [3.82, 3.59, 24.29], [3.91, 10.95, 24.36], [1.36, 1.83, 26.05], [1.24, 9.22, 26.07], [0.05, 10.99, 26.04], [0.0, 3.64, 26.1], [5.15, 0.02, 26.15], [0.02, 7.31, 26.06], [1.28, 12.74, 26.14], [1.32, 5.46, 26.14], [3.9, 10.97, 27.75], [3.79, 3.76, 27.86], [2.58, 5.51, 27.84], [2.56, 12.78, 28.02], [2.63, 9.12, 27.86], [2.57, 1.85, 28.01], [3.83, 7.22, 27.84], [3.93, 14.6, 28.09], [1.45, 5.57, 29.69], [1.28, 12.71, 29.88], [0.0, 0.03, 29.99], [0.01, 7.27, 29.62], [0.08, 3.8, 29.59], [0.01, 10.86, 29.59], [1.32, 1.93, 29.89], [1.39, 9.06, 29.74], [1.41, 2.94, 53.34], [4.86, 4.4, 52.56], [3.12, 2.94, 51.92], [0.51, 4.4, 50.47], [2.24, 2.94, 49.71], [3.96, 4.4, 49.0], [1.4, 2.94, 47.53], [4.82, 4.4, 46.79], [3.08, 2.94, 46.05], [0.51, 4.4, 44.59], [2.24, 2.93, 43.85], [3.97, 4.4, 43.11], [1.4, 2.94, 41.65], [4.82, 4.4, 40.91], [3.08, 2.94, 40.17], [0.51, 4.4, 38.71], [2.24, 2.93, 37.97], [3.97, 4.4, 37.23], [1.41, 2.94, 35.77], [4.84, 4.38, 35.01], [3.09, 2.92, 34.29], [0.58, 4.29, 32.84], [2.31, 2.77, 32.09], [4.02, 4.19, 31.45], [1.41, 5.86, 53.34], [4.86, 7.32, 52.56], [3.12, 5.86, 51.92], [0.51, 7.32, 50.47], [2.24, 5.86, 49.71], [3.96, 7.32, 49.0], [1.4, 5.86, 47.53], [4.82, 7.32, 46.79], [3.08, 5.86, 46.05], [0.51, 7.32, 44.59], [2.24, 5.85, 43.85], [3.97, 7.32, 43.11], [1.4, 5.86, 41.65], [4.82, 7.32, 40.91], [3.08, 5.86, 40.17], [0.51, 7.32, 38.71], [2.24, 5.85, 37.97], [3.97, 7.32, 37.23], [1.41, 5.86, 35.73], [4.84, 7.32, 34.98], [3.1, 5.81, 34.24], [0.61, 7.31, 32.78], [2.3, 5.66, 32.01], [3.95, 7.32, 31.49], [1.41, 8.78, 53.34], [4.86, 10.24, 52.56], [3.12, 8.78, 51.92], [0.51, 10.24, 50.47], [2.24, 8.78, 49.71], [3.96, 10.24, 49.0], [1.4, 8.78, 47.53], [4.82, 10.24, 46.79], [3.08, 8.78, 46.05], [0.51, 10.24, 44.59], [2.24, 8.77, 43.85], [3.97, 10.24, 43.11], [1.4, 8.78, 41.65], [4.82, 10.24, 40.91], [3.08, 8.78, 40.17], [0.51, 10.24, 38.71], [2.24, 8.77, 37.97], [3.97, 10.24, 37.23], [1.41, 8.78, 35.73], [4.84, 10.26, 35.01], [3.11, 8.82, 34.24], [0.59, 10.35, 32.85], [2.32, 8.97, 32.0], [4.03, 10.45, 31.48], [1.41, 11.7, 53.34], [4.86, 13.16, 52.56], [3.12, 11.7, 51.92], [0.51, 13.16, 50.47], [2.24, 11.7, 49.71], [3.96, 13.16, 49.0], [1.4, 11.7, 47.53], [4.82, 13.16, 46.79], [3.08, 11.7, 46.05], [0.51, 13.16, 44.59], [2.24, 11.69, 43.85], [3.97, 13.16, 43.11], [1.4, 11.7, 41.65], [4.82, 13.16, 40.91], [3.08, 11.7, 40.17], [0.51, 13.16, 38.71], [2.24, 11.69, 37.97], [3.97, 13.16, 37.23], [1.4, 11.7, 35.77], [4.81, 13.15, 35.08], [3.09, 11.72, 34.28], [0.54, 13.2, 32.98], [2.3, 11.86, 32.09], [4.07, 13.42, 31.53], [1.41, 0.02, 53.34], [4.86, 1.48, 52.56], [3.12, 0.02, 51.92], [0.51, 1.48, 50.47], [2.24, 0.02, 49.71], [3.96, 1.48, 49.0], [1.4, 0.02, 47.53], [4.82, 1.48, 46.79], [3.08, 0.02, 46.05], [0.51, 1.48, 44.59], [2.24, 0.01, 43.85], [3.97, 1.48, 43.11], [1.4, 0.02, 41.65], [4.82, 1.48, 40.91], [3.08, 0.02, 40.17], [0.51, 1.48, 38.71], [2.24, 0.01, 37.97], [3.97, 1.48, 37.23], [1.37, 0.02, 35.83], [4.81, 1.48, 35.09], [3.06, 0.02, 34.39], [0.54, 1.45, 32.98], [2.22, 0.02, 32.33], [4.07, 1.24, 31.53]], "relaxed_positions_A": [[1.27, 12.86, 7.9], [1.35, 5.44, 7.73], [0.56, 7.34, 8.45], [0.57, 0.31, 8.53], [0.4, 11.06, 9.0], [0.59, 3.49, 8.45], [1.14, 9.34, 7.82], [1.19, 1.85, 7.14], [3.93, 7.31, 9.6], [3.77, 0.26, 9.66], [2.15, 1.86, 9.45], [2.4, 9.0, 9.58], [2.52, 5.51, 9.57], [2.58, 12.91, 9.69], [3.75, 3.54, 9.63], [3.58, 10.94, 9.91], [1.27, 1.91, 11.47], [1.24, 9.18, 11.52], [0.06, 11.02, 11.37], [5.08, 3.7, 11.47], [5.07, 0.11, 11.51], [0.01, 7.29, 11.5], [1.22, 12.85, 11.53], [1.34, 5.46, 11.57], [3.91, 11.01, 13.25], [3.82, 3.77, 13.31], [2.58, 5.52, 13.33], [2.58, 12.82, 13.33], [2.58, 9.17, 13.33], [2.58, 1.87, 13.33], [3.82, 7.27, 13.34], [3.91, 0.03, 13.41], [1.33, 5.53, 15.08], [1.25, 12.89, 15.14], [0.0, 0.04, 15.15], [5.15, 7.34, 15.15], [5.15, 3.69, 15.15], [5.15, 10.99, 15.15], [1.25, 1.79, 15.17], [1.33, 9.15, 15.23], [3.91, 0.05, 16.9], [3.82, 7.41, 16.96], [2.58, 9.16, 16.98], [2.58, 1.86, 16.98], [2.58, 12.81, 16.98], [2.58, 5.51, 16.98], [3.82, 10.91, 16.99], [3.91, 3.67, 17.06], [1.33, 9.17, 18.73], [1.25, 1.93, 18.79], [0.0, 3.68, 18.8], [0.0, 10.98, 18.8], [0.0, 7.33, 18.8], [0.0, 0.03, 18.8], [1.25, 5.43, 18.82], [1.33, 12.79, 18.88], [3.91, 3.69, 20.55], [3.82, 11.05, 20.61], [2.58, 12.8, 20.63], [2.58, 5.5, 20.63], [2.58, 1.85, 20.63], [2.58, 9.15, 20.63], [3.82, 14.55, 20.64], [3.91, 7.31, 20.71], [1.33, 12.81, 22.38], [1.25, 5.57, 22.44], [0.0, 7.32, 22.45], [5.15, 0.02, 22.45], [5.15, 10.97, 22.45], [0.0, 3.67, 22.45], [1.25, 9.07, 22.47], [1.33, 1.83, 22.53], [3.91, 7.33, 24.2], [3.82, 0.09, 24.26], [2.58, 1.84, 24.28], [2.58, 9.14, 24.28], [2.58, 5.49, 24.28], [2.58, 12.79, 24.28], [3.82, 3.59, 24.29], [3.91, 10.95, 24.36], [1.35, 1.83, 26.06], [1.24, 9.22, 26.09], [0.02, 10.98, 26.07], [-0.0, 3.65, 26.11], [5.15, 0.01, 26.14], [0.03, 7.3, 26.06], [1.27, 12.73, 26.16], [1.32, 5.46, 26.16], [3.88, 10.95, 27.78], [3.78, 3.77, 27.89], [2.57, 5.51, 27.87], [2.57, 12.78, 28.03], [2.62, 9.08, 27.89], [2.57, 1.84, 28.01], [3.85, 7.21, 27.86], [3.95, 14.59, 28.1], [1.44, 5.55, 29.74], [1.3, 12.71, 29.91], [-0.02, 0.02, 30.05], [-0.02, 7.24, 29.67], [0.08, 3.78, 29.6], [0.03, 10.86, 29.6], [1.34, 1.92, 29.92], [1.38, 9.05, 29.8], [1.42, 2.95, 53.4], [4.87, 4.4, 52.62], [3.12, 2.94, 51.98], [0.52, 4.4, 50.53], [2.25, 2.94, 49.77], [3.97, 4.4, 49.06], [1.4, 2.94, 47.59], [4.82, 4.4, 46.85], [3.09, 2.94, 46.11], [0.51, 4.4, 44.65], [2.25, 2.94, 43.91], [3.98, 4.4, 43.17], [1.4, 2.94, 41.71], [4.82, 4.4, 40.97], [3.09, 2.94, 40.23], [0.51, 4.4, 38.77], [2.25, 2.94, 38.03], [3.98, 4.4, 37.29], [1.4, 2.94, 35.84], [4.83, 4.37, 35.08], [3.09, 2.92, 34.35], [0.58, 4.29, 32.89], [2.32, 2.71, 32.15], [4.03, 4.14, 31.48], [1.42, 5.87, 53.4], [4.87, 7.32, 52.62], [3.12, 5.86, 51.98], [0.52, 7.32, 50.53], [2.25, 5.86, 49.77], [3.97, 7.32, 49.06], [1.4, 5.86, 47.59], [4.82, 7.32, 46.85], [3.09, 5.86, 46.11], [0.51, 7.32, 44.65], [2.25, 5.86, 43.91], [3.98, 7.32, 43.17], [1.4, 5.86, 41.71], [4.82, 7.32, 40.97], [3.09, 5.86, 40.23], [0.51, 7.32, 38.77], [2.25, 5.86, 38.03], [3.98, 7.32, 37.29], [1.41, 5.86, 35.8], [4.83, 7.32, 35.04], [3.1, 5.8, 34.27], [0.65, 7.31, 32.79], [2.31, 5.54, 32.06], [3.89, 7.31, 31.54], [1.42, 8.79, 53.4], [4.87, 10.24, 52.62], [3.12, 8.78, 51.98], [0.52, 10.24, 50.53], [2.25, 8.78, 49.77], [3.97, 10.24, 49.06], [1.4, 8.78, 47.59], [4.82, 10.24, 46.85], [3.09, 8.78, 46.11], [0.51, 10.24, 44.65], [2.25, 8.78, 43.91], [3.98, 10.24, 43.17], [1.4, 8.78, 41.71], [4.82, 10.24, 40.97], [3.09, 8.78, 40.23], [0.51, 10.24, 38.77], [2.25, 8.78, 38.03], [3.98, 10.24, 37.29], [1.4, 8.77, 35.79], [4.84, 10.26, 35.08], [3.1, 8.82, 34.27], [0.59, 10.35, 32.91], [2.32, 9.09, 32.05], [4.05, 10.48, 31.51], [1.42, 11.71, 53.4], [4.87, 13.16, 52.62], [3.12, 11.7, 51.98], [0.52, 13.16, 50.53], [2.25, 11.7, 49.77], [3.97, 13.16, 49.06], [1.4, 11.7, 47.59], [4.82, 13.16, 46.85], [3.09, 11.7, 46.11], [0.51, 13.16, 44.65], [2.25, 11.7, 43.91], [3.98, 13.16, 43.17], [1.4, 11.7, 41.71], [4.82, 13.16, 40.97], [3.09, 11.7, 40.23], [0.51, 13.16, 38.77], [2.25, 11.7, 38.03], [3.98, 13.16, 37.29], [1.4, 11.69, 35.84], [4.81, 13.15, 35.14], [3.1, 11.72, 34.34], [0.55, 13.19, 33.03], [2.33, 11.92, 32.13], [4.06, 13.42, 31.58], [1.42, 0.03, 53.4], [4.87, 1.48, 52.62], [3.12, 0.02, 51.98], [0.52, 1.48, 50.53], [2.25, 0.02, 49.77], [3.97, 1.48, 49.06], [1.4, 0.02, 47.59], [4.82, 1.48, 46.85], [3.09, 0.02, 46.11], [0.51, 1.48, 44.65], [2.25, 0.02, 43.91], [3.98, 1.48, 43.17], [1.4, 0.02, 41.71], [4.82, 1.48, 40.97], [3.09, 0.02, 40.23], [0.51, 1.48, 38.77], [2.25, 0.02, 38.03], [3.98, 1.48, 37.29], [1.37, 0.02, 35.9], [4.81, 1.48, 35.15], [3.07, 0.02, 34.46], [0.54, 1.46, 33.04], [2.22, 0.02, 32.41], [4.06, 1.23, 31.58]], "largest_force_eV_per_A": 0.073}, "notes_on_the_results": {"warnings": ["The slab of NiSi₃P₄ carries a field, by which its levels are put 0.25 eV higher at the interface than in its middle. The values are less sure for that.", "Alone, the slab of NiSi₃P₄ has states deep in its gap, as a face that isn't fully reconstructed does. Its bare levels, the dipole and the work may therefore be far from a real surface's, and so may the line-up where the crystals hardly bond.", "In r²SCAN's narrower gaps the two crystals' bands overlap, so charge that passes between them may make the offsets too small."]}, "run_times": ["structure search with the learned potential PET-MAD and D3 (224 atoms): 400 s on 16 vCPUs (AMD EPYC).", "r²SCAN+rVV10 potentials and edges of a bulk crystal in our DFT code, 2 runs (6 to 8 atoms): 6 to 7 s each on 16 vCPUs (AMD EPYC, Intel Xeon).", "HSE06 band edges of a bulk crystal in our DFT code, 2 runs (6 to 8 atoms): 5 to 8 s each on 16 vCPUs (AMD EPYC).", "r²SCAN+rVV10 relaxation of a slab in our DFT code, 3 runs (104 to 224 atoms): 297 to 1,558 s each on 16 vCPUs (Intel Xeon).", "r²SCAN+rVV10 single point of a slab in our DFT code, 3 runs (104 to 224 atoms): 84 to 292 s each on 16 vCPUs (Intel Xeon)."]}